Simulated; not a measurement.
{"property": "local vibrational modes of a defect", "host": "wurtzite AlN", "formula": "AlN", "defect": "Hf on a site of Al paired with an interstitial N", "symbol": "Hf_Al–N_i", "charge": "+1", "space_group_of_the_host": "P6_3mc", "series": ["Local modes of an interstitial N paired with another defect, in wurtzite AlN", "Local modes of Hf_Al–N_i in wurtzite AlN, by charge", "Local modes of Hf_Al–N_i(+1) across hosts"], "method": "Every value is calculated by DFT, and not measured, in the plane-wave PAW program VASP 6.6.1, and is in the meta-GGA r²SCAN unless it's under another method's name. The cell has 72 sites, on the lattice of r²SCAN in our DFT code, with one mean-value k-point, a cutoff of 500 eV and the PAW files Al, Hf_sv_GW and N_GW_new. Its charge has a uniform background, and its forces no correction for that. Each run began with a rough one in PBEsol, from neutral atoms, whose mismatch in charge can set off a BRMIX warning there. The form and spin that it starts from were the lowest at this charge in HSE06, in a search of many sites, shapes and spins in our DFT code, on an earlier build, in which this charge is stable for some Fermi levels. That leaves out states whose carrier spreads into the host's bands. Such a search misses a lower form in about 4% of cases. r²SCAN relaxed that start, and moved the light atom (N#1) by ±0.02 Å along three axes. The other force constants began as the perfect supercell's in r²SCAN, with guessed springs for new bonds. Those that a local mode needs were then calculated, by further moves along it, until at least 95% of it lay along calculated moves. That analysis is by our own code. To compare methods, the screened hybrid HSE06 and the GGAs PBEsol and RPBE were each set to relax the defect in that cell, and to move it there along the highest of those modes, up to three (only the highest of a degenerate set), allowing for a small change in their shape. All keep that one lattice. Each method's own would change its values. There is no dispersion term, spin–orbit coupling, temperature or zero-point expansion of the lattice.", "lab_check": "For modes of heavier atoms, r²SCAN passed a check against 45 measured lines in semiconductors, with none in an oxide. It found no mode for one. Its harmonic values of the rest were 2.0% off on average and 9% at worst, and its changes between defects in one host were 8% off, with the right sign in 269 of the 270 that were over 3%. HSE06 was about 2% off, and PBEsol and RPBE 3 to 4% too low. Over both H and heavier atoms, 45 isotope shifts were 4.6% off. Most of the measured lines were read in abstracts, reviews and tables, and no mode in a gap of the host's bands was among them.", "known_error": "In 95 defects in oxides, nitrides and other crystals with wide gaps, a cell of about twice this size changed local modes by 0.5% on average and 2.6% at most, but for one that relaxed otherwise. A 2×2×2 k-mesh changed those of about 120 defects by 0.2% on average and 3% at most. Harder PAW files at 950 eV changed 115 defects' modes by 0.5% on average and 7% at most. Moving every atom changed three defects' by at most 0.2%. A mode near a band's edge can count as local in one cell and not in another, and one can be missed if it's weakly localised, above all in a gap, or if it lies mostly on a displaced neighbour. Under 1,000 cm⁻¹ HSE06's values, which come from its forces, are now and then rough. ", "definitions": "A local mode here lies outside the perfect crystal's phonon bands (over 1% above their top, or in a gap and 2.5% clear of them), and has at least 30% of its kinetic energy on the light atoms and their neighbours. The defect's other atoms may have modes of their own, which are given apart, and only where they were calculated and lie over 2% above the bands. The point group is that of the atoms within about 3 Å of the defect, to 0.05 Å. Modes that it makes degenerate are given as one, at their mean, since the cell's shape and its k-points can split them, and can lower the point group too. Wavenumbers are harmonic unless they're called anharmonic, and are for each element's commonest isotope. Whether a mode shows in infrared absorption or Raman scattering isn't calculated. A light atom's force constants and own wavenumbers are with every other atom held, along its three principal axes, and aren't lines of a spectrum. Its quartiles are those of the wavenumbers among which its kinetic energy along that axis is shared once all atoms move. Inside the host's bands these are rough, since they rest mostly on the perfect crystal's force constants, and are no sharp lines. A small v is a vacancy.", "notes": ["As r²SCAN relaxed it, a distance about the light atoms changed by 0.94 Å, so this may not be the searched form.", "HSE06 has no values, as by our test it relaxed to another structure, or put the unpaired electrons elsewhere."], "structure_in_r²SCAN": {"shape": "One Hf lies on a 4-fold site of Al, with 6 N at 2.01 to 2.73 Å. One N lies 0.72 Å from a 4-fold site of N, with 1 N at 1.36 Å, 2 Al at 1.82 to 2.07 Å and 1 Hf at 2.10 Å. Those two atoms are 2.10 Å apart. Of the host's other atoms, these have drawn apart: Al–N from 1.89 to 2.90 Å.", "point_group": "C1, but within 0.15 Å of Cs", "atoms_Å": {"N#1": "0.000 0.000 0.000", "N#2": "-1.356 -0.068 -0.012", "Al#3": "1.141 -1.164 0.834", "Al#4": "-0.664 1.717 0.780", "Hf#5": "-0.675 -0.176 -1.992"}, "largest_force_left_eV/Å": 0.004}, "electrons_in_r²SCAN": {"net_spin_μB": 1, "moments_in_the_atoms'_spheres_μB": {"N#1": 0.29, "N#2": 0.34}, "least_gap_within_one_spin_at_the_k_point_eV": 1.56, "energies_of_other_net_spins_above_it_unrelaxed_eV": {"3 μB": 4.35}}, "top_of_the_host's_phonon_bands_in_r²SCAN": "898 cm⁻¹, from the force constants of a perfect cell of 160 sites. Those lack the long-range field of the longest longitudinal optical waves, which may lie higher, or in a gap. Without that field a gap among the optical bands can also close, and a mode in it then isn't listed.", "local_modes": [{"r²SCAN_wavenumber_cm⁻¹": 1294, "degeneracy": 1, "lies": "44% above the host's phonon bands", "motion": "It mainly stretches N#2–N#1.", "shares_of_its_kinetic_energy": {"N#2": 0.51, "N#1": 0.47}, "moves_for_a_longest_of_1": {"N#1": "0.95 -0.09 0.13", "N#2": "-0.97 -0.18 0.14", "Al#3": "-0.03 0.05 -0.04"}, "changes_of_bonds_with_those_moves": {"N#1–N#2": 1.92, "N#1–Al#3": -0.77, "N#1–Al#4": 0.38, "N#1–Hf#5": 0.43}, "direction_of_N#1's_move": "82° from the c axis", "isotopes_in_r²SCAN": [{"change": "¹⁵N in place of ¹⁴N at N#1", "wavenumber_cm⁻¹": 1274, "shift_cm⁻¹": -20.2}, {"change": "¹⁵N in place of ¹⁴N at N#2", "wavenumber_cm⁻¹": 1273, "shift_cm⁻¹": -21.9}], "by_method_cm⁻¹": {"r²SCAN": 1294, "PBEsol": 1262, "RPBE": 1248}, "methods'_range_as_%_of_their_mean": 3.6}], "light_atoms_in_r²SCAN": [{"atom": "N#1", "neighbours_Å": {"N#2": 1.358, "Al#3": 1.831, "Al#4": 1.999, "Hf#5": 2.111}, "principal_axes": [{"axis": "-0.95 0.14 -0.26", "force_constant_eV/Å²": 49.8, "own_wavenumber_cm⁻¹": 984, "quartiles_cm⁻¹": [540, 820, 1290]}, {"axis": "0.29 0.22 -0.93", "force_constant_eV/Å²": 16.9, "own_wavenumber_cm⁻¹": 573, "quartiles_cm⁻¹": [470, 550, 640]}, {"axis": "0.08 0.96 0.25", "force_constant_eV/Å²": 9.86, "own_wavenumber_cm⁻¹": 438, "quartiles_cm⁻¹": [250, 400, 540]}]}], "bonds_by_method_Å": {"N#1–N#2": {"r²SCAN": 1.358, "PBEsol": 1.363, "RPBE": 1.371}}, "host_crystal": {"primitive_cell_Å": ["3.1071 0.0000 0.0000", "-1.5536 2.6908 0.0000", "0.0000 0.0000 4.9789"], "supercell_matrices": {"72 sites": [[-3, -1, -1], [3, 1, -1], [0, -3, 1]]}}, "run_times": ["r²SCAN relaxation, force constants and local modes, in VASP, in the small cell (73 atoms): 5,726 s on 16 vCPUs (Intel Xeon).", "HSE06 relaxation and displacements, in VASP, in the small cell (73 atoms): 1,790 s on 32 vCPUs (AMD EPYC).", "PBEsol relaxation and displacements, in VASP, in the small cell (73 atoms): 469 s on 16 vCPUs (Intel Xeon).", "RPBE relaxation and displacements, in VASP, in the small cell (73 atoms): 491 s on 16 vCPUs (AMD EPYC).", "r²SCAN single point at another spin, in VASP, in the small cell (73 atoms): 118 s on 16 vCPUs (AMD EPYC)."]}